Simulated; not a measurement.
{"series": "Pairs of C on a site of N with a defect between the sites in β-Si3N4, at the charge 0", "what_changes": "the partner", "about": "These values are gathered from the members' own records, and the series may have further members that aren't given here. A pair of members is compared in the methods that have both. The methods disagree on it if two put it in opposite orders, each by more than any stated margin, and it's otherwise too close to tell if one is within that margin. Signs are counted likewise. A percentage is null where the mean size is within the margin. Agreement between methods doesn't show that they're right.", "quantities": [{"quantity": "the relaxation volume, in Å³", "methods_and_checks": ["Plane-wave PAW DFT, from supercells' stresses, with each method on its own lattice. Against measurements, and as a share of their mean size, HSE06 missed the volumes of 12 dopants in Si, Ge, GaAs and diamond by 20% on average, the pressure shifts of 16 levels in Si, Ge, GaAs and InP by 19%, and the traceless dipoles of 6 defects in Si and diamond by 26%, with every clear sign right. Most of those levels' shifts are largely the band's own. No other host was checked, and so no oxide or nitride."], "members": [{"member": "an interstitial H", "HSE06": 4.2, "DD-r²SCAN": 4.2, "r²SCAN": 4.3}, {"member": "an interstitial O", "HSE06": 5.0, "DD-r²SCAN": 4.9, "r²SCAN": 5.0}], "agreement": {"margin": 0.7, "all methods": {"on_each_member's_sign": {"agree": 2, "disagree": 0}, "on_each_pair's_order": {"agree": 0, "disagree": 0, "too_close_to_tell": 1}}, "DD-r²SCAN against HSE06": {"on_each_member's_sign": {"agree": 2, "disagree": 0}, "on_each_pair's_order": {"agree": 0, "disagree": 0, "too_close_to_tell": 1}, "mean_difference": -0.05, "mean_absolute_difference_as_percent_of_the_mean_size": 1.1, "mean_absolute_difference_in_changes_between_members_as_percent_of_their_mean_size": 12.5}, "r²SCAN against HSE06": {"on_each_member's_sign": {"agree": 2, "disagree": 0}, "on_each_pair's_order": {"agree": 0, "disagree": 0, "too_close_to_tell": 1}, "mean_difference": 0.05, "mean_absolute_difference_as_percent_of_the_mean_size": 1.1, "mean_absolute_difference_in_changes_between_members_as_percent_of_their_mean_size": 12.5}}}]}